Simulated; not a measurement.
{"material": "amorphous Si₇₄La₂₆ oxide", "family": "silicate, aluminate and oxynitride glasses", "design": {"Al": 0, "Mg": 0, "Sr": 0, "La": 26, "Y": 0, "Sc": 0, "Ta": 0, "Ti": 0, "nitrogen": 0}, "nominal_atomic_percent": {"Si": 25.78, "La": 9.06, "O": 65.16}, "method": "One small cell of this glass, which a learned potential quenched from the melt. r²SCAN in the DFT code relaxed the atoms without spin, in a cell whose volume the potential had set, and HSE06 was run on the result. A gap lies between a cell's highest filled and lowest empty levels at Γ, so tail and defect states count. The formation energy is from the elements' crystals and O₂ and N₂ molecules, with no correction. The quench is many orders of magnitude faster than any real melt's, and the glass has no hydrogen or pores, so a deposited film may be denser or lighter. This composition may crystallise or unmix when it is really melted.", "check_against_measurements": "None of these values has been checked against measurements.", "atoms_in_the_cell": {"La": 8, "O": 54, "Si": 21}, "shows_crystalline_order": false, "formation_energy_ev_per_atom": -3.155, "r2scan_gap_ev": 4.559, "hse06_gap_ev": 5.948, "relaxation": {"converged": true, "steps": 15, "energy_change_ev": -0.27, "largest_force_left_ev_per_angstrom": 0.028}, "structure_from_the_learned_potential": {"cubic_cell_side_angstrom": 10.796, "positions_angstrom": {"La": [[6.999, 5.895, 0.882], [6.303, 3.337, 4.632], [10.79, 10.504, 2.149], [5.48, 9.684, 0.129], [9.776, 1.637, 9.2], [3.818, 1.066, 2.374], [6.126, 2.802, 8.921], [8.382, 7.113, 4.751]], "O": [[3.704, 0.484, 6.602], [6.982, 3.631, 2.007], [5.675, 1.618, 0.798], [2.108, 2.497, 6.552], [7.171, 0.689, 6.739], [5.231, 6.728, 7.946], [5.842, 1.158, 3.799], [7.918, 1.044, 2.139], [9.902, 8.37, 2.579], [6.128, 9.846, 2.346], [9.439, 6.167, 7.261], [10.062, 8.517, 6.382], [3.854, 2.906, 3.9], [2.33, 4.362, 2.376], [1.519, 7.621, 3.519], [7.942, 10.406, 4.407], [7.643, 8.648, 10.66], [3.778, 8.721, 7.059], [5.872, 0.215, 8.939], [1.15, 1.407, 9.573], [2.747, 2.797, 0.349], [1.362, 1.801, 2.27], [3.064, 9.553, 4.727], [7.993, 4.928, 5.66], [9.708, 0.351, 6.41], [1.389, 9.999, 6.763], [10.102, 6.156, 3.864], [8.437, 3.567, 7.972], [10.549, 3.902, 6.454], [7.948, 2.338, 10.571], [9.072, 5.501, 0.277], [0.506, 6.386, 1.424], [3.593, 2.092, 8.75], [5.19, 7.333, 10.606], [0.607, 5.477, 9.749], [0.24, 3.78, 0.83], [4.923, 2.866, 6.738], [6.493, 6.541, 3.211], [8.344, 10.264, 8.655], [5.531, 4.906, 9.824], [2.416, 9.792, 2.255], [6.465, 8.946, 7.234], [9.841, 10.34, 10.669], [4.098, 7.836, 3.101], [9.742, 8.152, 9.045], [8.278, 2.208, 4.952], [1.912, 4.54, 4.958], [5.491, 7.399, 5.405], [3.393, 0.295, 10.75], [3.11, 6.238, 9.408], [0.195, 10.196, 4.379], [1.067, 7.207, 7.877], [1.973, 4.805, 7.589], [4.272, 5.399, 4.075]], "Si": [[1.379, 3.943, 6.363], [9.067, 4.561, 6.843], [6.941, 0.156, 3.169], [4.729, 6.289, 9.455], [1.712, 5.939, 8.691], [7.143, 2.213, 1.209], [6.894, 10.379, 7.893], [10.783, 9.977, 5.928], [5.054, 6.828, 3.911], [0.103, 7.112, 2.831], [10.651, 5.327, 0.383], [10.286, 7.499, 7.689], [3.578, 2.027, 7.088], [3.054, 4.291, 3.832], [1.608, 3.19, 1.481], [5.19, 7.956, 6.922], [2.946, 9.902, 6.294], [2.682, 1.549, 10.034], [8.898, 9.267, 9.894], [8.334, 0.759, 5.567], [2.72, 8.693, 3.378]]}}, "structure_relaxed_by_dft": {"cubic_cell_side_angstrom": 10.796, "positions_angstrom": {"La": [[7.054, 5.875, 0.948], [6.313, 3.373, 4.59], [10.781, 10.695, 2.136], [5.427, 9.651, 0.139], [9.791, 1.623, 9.15], [3.868, 1.103, 2.362], [6.094, 2.723, 9.012], [8.288, 7.146, 4.978]], "O": [[3.662, 0.479, 6.535], [7.004, 3.627, 2.014], [5.734, 1.647, 0.727], [2.119, 2.526, 6.562], [7.161, 0.608, 6.719], [5.169, 6.701, 8.004], [5.886, 1.244, 3.772], [7.957, 1.052, 2.125], [10.358, 8.582, 1.807], [6.066, 9.93, 2.347], [9.428, 6.161, 7.398], [10.024, 8.488, 6.543], [3.881, 2.948, 3.912], [2.351, 4.388, 2.346], [1.518, 7.564, 3.369], [7.927, 10.414, 4.371], [7.634, 8.74, 10.729], [3.757, 8.77, 7.211], [5.901, 0.136, 8.948], [1.157, 1.438, 9.568], [2.781, 2.834, 0.312], [1.479, 1.845, 2.295], [2.984, 9.354, 4.835], [8.069, 4.94, 5.7], [9.714, 0.325, 6.346], [1.339, 10.013, 6.773], [9.788, 6.677, 3.532], [8.444, 3.538, 7.986], [10.591, 3.952, 6.52], [8.003, 2.375, 10.565], [9.059, 5.403, 0.199], [0.524, 6.211, 1.367], [3.608, 2.041, 8.731], [5.221, 7.274, 10.647], [0.587, 5.29, 9.674], [0.232, 3.675, 0.823], [4.944, 2.83, 6.748], [6.469, 6.538, 3.32], [8.377, 10.179, 8.599], [5.542, 4.858, 9.866], [2.464, 9.89, 2.365], [6.453, 8.875, 7.25], [9.782, 10.509, 10.628], [4.102, 7.87, 3.094], [9.76, 8.126, 9.229], [8.272, 2.205, 4.988], [1.855, 4.521, 4.907], [5.365, 7.399, 5.464], [3.39, 0.318, 10.767], [3.103, 6.165, 9.516], [0.055, 9.887, 4.362], [1.068, 7.206, 8.007], [2.076, 4.882, 7.519], [4.204, 5.44, 4.086]], "Si": [[1.413, 3.976, 6.359], [9.094, 4.557, 6.92], [6.95, 0.202, 3.146], [4.731, 6.229, 9.524], [1.734, 5.897, 8.72], [7.194, 2.225, 1.188], [6.915, 10.314, 7.89], [10.739, 9.889, 5.928], [5.004, 6.847, 3.942], [0.128, 7.277, 2.53], [10.632, 5.202, 0.328], [10.277, 7.488, 7.854], [3.587, 2.015, 7.068], [3.036, 4.304, 3.814], [1.654, 3.207, 1.457], [5.128, 7.942, 6.987], [2.902, 9.868, 6.345], [2.686, 1.558, 10.032], [8.901, 9.323, 9.96], [8.316, 0.743, 5.557], [2.689, 8.677, 3.38]]}}, "run_times": ["a learned potential's quench at 7 K/ps in LAMMPS, 4 melts to a run, 4 runs (399 atoms): 2,547 to 3,945 s each on 4 vCPUs (AMD EPYC, Intel Xeon).", "a learned potential's quench of 6 small cells in LAMMPS (83 atoms): 180 s on 4 vCPUs (AMD EPYC).", "r²SCAN relaxation, 6 runs (78 to 83 atoms): 51 to 216 s each on 16 vCPUs (Intel Xeon).", "r²SCAN single point, 6 runs (78 to 83 atoms): 8 to 17 s each on 16 vCPUs (Intel Xeon).", "HSE06 single point, 6 runs (78 to 83 atoms): 18 to 41 s each on 16 vCPUs (Intel Xeon)."]}